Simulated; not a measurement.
{"property": "nucleation of a metal on a surface: a small cluster, flat against heaped", "metal": "Re", "atoms": 2, "substrate": "bare AlN(10-10)", "series": ["Re clusters on bare AlN(10-10), by the number of atoms", "Clusters of 2 atoms on bare AlN(10-10), by the metal", "Clusters of 2 Re atoms, by the substrate"], "slab": "The slab was cut from the bulk crystal, with 4 bilayers and a bare, relaxed back. The lowest 2 are held. Its cell has 96 atoms.", "method": "Plane-wave PAW DFT, with a dipole correction, a 2×2 k-mesh and 0.03 eV of Gaussian smearing, from which the energies are extrapolated to none. r²SCAN+rVV10 (cutoff 510 eV) chose the structures. PBEsol (510 eV) and rev-vdW-DF2 (510 eV) relaxed those again wherever they give a value, with no wider search. All are on r²SCAN+rVV10's lattice. HSE06+D3(BJ) (510 eV) gives single points on r²SCAN+rVV10's structures. In the DFT code each final energy had a search for lower electronic states with collinear spins, which doesn't try every magnetic order. There is no spin–orbit, zero-point or thermal term, and no vibrations were calculated. The free atom is in each method's lowest state, which needn't be the real atom's.", "search": "The learned potentials PET-MAD-S v1.6.0 and PET-OMat-S v1.0.0 (with D3) and a third one relaxed 350 random, grown and altered starts, and any that split or came within 4.3 Å of its periodic image was dropped. r²SCAN+rVV10 at 450 eV on a 1×1 k-mesh shifted off Γ began to relax 12 of their low structures, and went on with 3, of which 2 had the full settings. A potential also chose some of the relaxations' steps, but every structure here ends on DFT's own forces (at most 0.06 eV/Å, or 0.08 in the other relaxed methods). In PBEsol and rev-vdW-DF2 the lone adatom is a lower one, at another site or spin than the one that is printed, from a separate search for its diffusion in the same cell. The clusters had no such search, so that is left out of the agreement on the binding's sign.", "definitions": "A cluster is heaped if an atom sits on top of others, or stands over 1.2 Å above one and clearly further from the slab, so an upright one counts. Any other is called flat, and can be tilted, puckered or even three-dimensional. Either may be a saddle. One under which a bond of the slab has parted counts apart, as reacted. Reactions, alloying and defects weren't searched for. But for their difference, the energies are of the lower of flat and heaped, and a positive binding is a gain.", "known_errors": "This method missed our own marks against measurements. In r²SCAN+rVV10, dimers' binding on metals had a median error of 47% (0.09 eV; always guessing the measured median gives 34%), too strong in 6 of 14, with the right sign in 10 of 11 changes over 0.1 eV. Lone atoms' binding, nearly all on metals, had a median error of 26% (0.53 eV; always guessing the measured median gives 15%), too strong in 21 of 26, with the right sign in 48 of 62 changes over 0.1 eV. Whether the flat cluster of six is the lower gave the observed wetting in 50 of 59 pairs, and wrongly said 'wets' in 9 and 'does not wet' in 0, while guessing that metals alone are wetted gets 50. No nitride, silica or passivated face was among these. A search of twice the effort from another seed, on 25 random pairs of this sort, ended over 0.1 eV lower for 8 of 129 structures and as much higher for 1 (by at most 1.2 eV, or 11% of that one's binding against free atoms). It found 6 forms that the first hadn't, and missed 3. With a denser mesh (and a metal one layer thicker) or a wider sheet, the binding per atom of 12 clusters of four against free atoms moved by at most 0.09 eV (2%). Heaped less flat moved by at most 0.11 eV (10% of its mean size), but for one case whose new search missed the lowest heap, by 2.0 eV.", "doubts": ["Some of these results are doubtful; see the notes after them."], "energies_eV": {"heaped less flat, for the whole cluster (positive if flat is lower)": {"r²SCAN+rVV10": 1.33, "PBEsol": 1.44, "rev-vdW-DF2": 1.35, "HSE06+D3(BJ)": 1.42}, "binding per atom, against lone adatoms": {"r²SCAN+rVV10": 1.67, "PBEsol": 1.75, "rev-vdW-DF2": 1.78, "HSE06+D3(BJ)": 1.56}, "binding of the last atom, against a lone adatom": {"r²SCAN+rVV10": 3.34, "PBEsol": 3.49, "rev-vdW-DF2": 3.57, "HSE06+D3(BJ)": 3.11}, "energy per atom over the bulk metal": {"r²SCAN+rVV10": 3.56, "PBEsol": 3.64, "rev-vdW-DF2": 3.41}, "binding per atom, against free atoms": {"r²SCAN+rVV10": 4.4, "PBEsol": 5.15, "rev-vdW-DF2": 4.68, "HSE06+D3(BJ)": 4.15}}, "agreement_on_the_sign": {"heaped less flat, for the whole cluster (positive if flat is lower)": "all 4 methods agree", "binding per atom, against lone adatoms": "all 2 methods agree"}, "structures_in_r²SCAN+rVV10": {"surface_cell_ang": [[10.56, 0.0], [-4.69, 8.77]], "flat": {"shape": "a line", "raised_atoms": 0, "distances_between_neighbours_ang": [2.19], "each_atom's_nearest_in_the_slab_ang": ["N 2.01", "N 2.03"], "heights_over_the_clean_slab's_highest_atom_but_H_ang": [1.69, 1.71], "largest_move_of_a_slab_atom_but_H_ang": 0.3, "bader_charge_e": -0.33, "atoms'_Hirshfeld_moments_muB": [0.1, 1.8], "moment_of_the_cell_muB": 2.0, "highest_filled_and_lowest_empty_level_on_the_mesh_from_the_vacuum_eV": [-4.45, -3.47], "binding_within_the_cluster_lifted_off_and_frozen_eV": 2.9, "binding_of_that_frozen_cluster_to_the_slab_eV": 5.9, "distance_to_its_periodic_image_ang": 8.7, "atoms_from_its_middle_ang": ["Re -0.97 -0.50 -0.01", "Re 0.97 0.50 0.01"], "nearest_slab_atoms_ang": ["N -0.81 -1.72 -1.60", "N 1.92 -0.24 -1.64", "Al -2.26 1.14 -1.61", "Al 0.37 2.53 -1.63", "Al 0.21 -0.35 -2.55", "N -0.66 1.29 -2.65", "Al -2.53 -1.88 -2.49", "Al 3.03 1.09 -2.49"]}, "heaped": {"shape": "a line", "raised_atoms": 1, "distances_between_neighbours_ang": [2.16], "each_atom's_nearest_in_the_slab_ang": ["Al 3.84", "N 2.18, N 2.18"], "heights_over_the_clean_slab's_highest_atom_but_H_ang": [3.53, 1.56], "largest_move_of_a_slab_atom_but_H_ang": 0.26, "bader_charge_e": -0.23, "atoms'_Hirshfeld_moments_muB": [2.7, -0.6], "moment_of_the_cell_muB": 2.0, "highest_filled_and_lowest_empty_level_on_the_mesh_from_the_vacuum_eV": [-4.27, -2.79], "binding_within_the_cluster_lifted_off_and_frozen_eV": 2.96, "binding_of_that_frozen_cluster_to_the_slab_eV": 4.5, "distance_to_its_periodic_image_ang": 9.3, "atoms_from_its_middle_ang": ["Re 0.21 -0.40 0.98", "Re -0.21 0.40 -0.98"], "nearest_slab_atoms_ang": ["N -1.76 0.20 -2.50", "N 0.81 1.57 -2.50", "Al 1.71 -0.11 -2.54", "Al -0.86 -1.48 -2.55", "Al -0.76 1.43 -3.48", "N 0.73 -1.36 -3.52"]}}, "states_in_HSE06+D3(BJ)": {"flat": {"moment_of_the_cell_muB": 2.0, "highest_filled_and_lowest_empty_level_on_the_mesh_from_the_vacuum_eV": [-4.67, -3.02]}, "heaped": {"moment_of_the_cell_muB": 2.0, "highest_filled_and_lowest_empty_level_on_the_mesh_from_the_vacuum_eV": [-4.58, -2.45]}, "clean slab": {"band_edges_from_the_vacuum_on_a_2x2_mesh_through_Gamma_eV": [-6.3, -2.43]}, "D3's_part_of_heaped_less_flat_which_can_jump_with_coordination_eV": 0.37}, "lone_adatom": {"binding_against_the_free_atom_eV": {"r²SCAN+rVV10": 2.72, "PBEsol": 3.41, "rev-vdW-DF2": 2.89, "HSE06+D3(BJ)": 2.59}, "in_r²SCAN+rVV10": {"each_atom's_nearest_in_the_slab_ang": ["N 2.00"], "heights_over_the_clean_slab's_highest_atom_but_H_ang": [1.56], "largest_move_of_a_slab_atom_but_H_ang": 0.32, "bader_charge_e": -0.24, "atoms'_Hirshfeld_moments_muB": [2.8], "moment_of_the_cell_muB": 3.0, "highest_filled_and_lowest_empty_level_on_the_mesh_from_the_vacuum_eV": [-4.33, -3.11]}}, "free_atom's_unpaired_electrons": {"r²SCAN+rVV10": 5.0, "PBEsol": 5.0, "rev-vdW-DF2": 5.0, "HSE06+D3(BJ)": 5.0}, "bulk_metal_cohesive_energy_eV": {"r²SCAN+rVV10": 7.96, "PBEsol": 8.79, "rev-vdW-DF2": 8.08}, "clean_slab_in_r²SCAN+rVV10": {"band_edges_from_the_vacuum_on_a_2x2_mesh_through_Gamma_eV": [-5.83, -2.68]}, "notes_on_the_results": {"doubts": ["The program questioned the state or energy of the heaped cluster in HSE06+D3(BJ) (dispersion_reference_change)."]}, "run_times": ["relaxations with a learned potential, and not DFT, 5 runs (97 to 98 atoms): 1 to 9 s each on one shared H100.", "search for a cluster's structures on the learned potential PET-MAD-S v1.6.0, 2 runs (97 to 98 atoms): 289 to 329 s each on 8 vCPUs (AMD EPYC, Intel Xeon).", "search for a cluster's structures on the learned potential PET-OMat-S v1.0.0, 2 runs (97 to 98 atoms): 98 to 256 s each on 8 vCPUs (Intel Xeon).", "r²SCAN+rVV10 points of a first look at a cluster, in the DFT code, 11 runs (97 to 98 atoms): 11 to 21 s each on one H100.", "r²SCAN+rVV10 points of a first look at a cluster (first steps chosen on PET-MAD-S v1.6.0, corrected to them), in the DFT code, 5 runs (97 to 98 atoms): 23 to 29 s each on one H100.", "r²SCAN+rVV10 points of a first look at a cluster (first steps chosen on PET-OMat-S v1.0.0, corrected to them), in the DFT code, 4 runs (97 to 98 atoms): 19 to 26 s each on one H100.", "r²SCAN+rVV10 points that relax a cluster (first steps chosen on PET-OMat-S v1.0.0, corrected to them), in the DFT code, 3 runs (97 to 98 atoms): 13 to 21 s each on one H100.", "r²SCAN+rVV10 points that relax a cluster, in the DFT code, 2 runs (97 to 98 atoms): 9 to 12 s each on one H100.", "r²SCAN+rVV10 points that relax a cluster, with the search for lower states (first steps chosen on PET-OMat-S v1.0.0, corrected to them), in the DFT code, 2 runs (97 to 98 atoms): 25 to 32 s each on one H100.", "r²SCAN+rVV10 points that relax a cluster, with the search for lower states, in the DFT code, 2 runs (97 to 98 atoms): 25 to 28 s each on one H100.", "PBEsol points that relax a cluster, with the search for lower states (first steps chosen on PET-OMat-S v1.0.0, corrected to them), in the DFT code (98 atoms): 33 s on one H100.", "rev-vdW-DF2 points that relax a cluster, with the search for lower states (first steps chosen on PET-OMat-S v1.0.0, corrected to them), in the DFT code (98 atoms): 31 s on one H100.", "HSE06+D3(BJ) single point of a cluster on its slab, with the search for lower states, in the DFT code, 3 runs (97 to 98 atoms): 35 to 56 s each on one H100.", "r²SCAN+rVV10 single points of a cluster lifted off its slab, with the search for lower states, in the DFT code, 2 runs (2 atoms): 10 to 15 s each on one H100.", "PBEsol points that relax a cluster, with the search for lower states, in the DFT code, 2 runs (97 to 98 atoms): 19 to 21 s each on one H100.", "rev-vdW-DF2 points that relax a cluster, with the search for lower states, in the DFT code, 2 runs (97 to 98 atoms): 15 to 23 s each on one H100.", "r²SCAN+rVV10 relaxation of a clean slab (96 atoms): 105 s on 16 vCPUs (AMD EPYC).", "test of whether clusters break a slab's bonds, on the learned potential PET-MAD-S v1.6.0 (100 atoms): 184 s on 4 vCPUs (AMD EPYC).", "test of whether clusters break a slab's bonds, on the learned potential PET-OMat-S v1.0.0 (100 atoms): 131 s on 4 vCPUs (AMD EPYC).", "drawing of a cluster's random starts, 14 runs (97 to 102 atoms): 2 to 4 s each on 4 vCPUs (AMD EPYC, Intel Xeon).", "PBEsol relaxation of a clean slab, 2 runs (96 atoms): 12 to 35 s each on 16 vCPUs (AMD EPYC).", "rev-vdW-DF2 relaxation of a clean slab, 2 runs (96 atoms): 19 to 56 s each on 16 vCPUs (AMD EPYC).", "r²SCAN+rVV10 single point of a clean slab, with the search for lower states, in the DFT code (96 atoms): 53 s on 16 vCPUs (AMD EPYC).", "r²SCAN+rVV10 states of a free atom in the DFT code (1 atoms): 32 s on 8 vCPUs (AMD EPYC).", "r²SCAN+rVV10 relaxation of a bulk metal in the DFT code (2 atoms): 18 s on 8 vCPUs (AMD EPYC).", "r²SCAN+rVV10 single point of a clean slab, for its band edges, in the DFT code (96 atoms): 10 s on one H200.", "PBEsol single point of a clean slab, with the search for lower states, in the DFT code (96 atoms): 61 s on 16 vCPUs (AMD EPYC).", "PBEsol states of a free atom in the DFT code (1 atoms): 14 s on 8 vCPUs (AMD EPYC).", "PBEsol relaxation of a bulk metal in the DFT code (2 atoms): 11 s on 8 vCPUs (AMD EPYC).", "rev-vdW-DF2 single point of a clean slab, with the search for lower states, in the DFT code (96 atoms): 62 s on 16 vCPUs (AMD EPYC).", "rev-vdW-DF2 states of a free atom in the DFT code (1 atoms): 25 s on 8 vCPUs (AMD EPYC).", "rev-vdW-DF2 relaxation of a bulk metal in the DFT code (2 atoms): 15 s on 8 vCPUs (AMD EPYC).", "HSE06+D3(BJ) single point of a clean slab, with the search for lower states, in the DFT code (96 atoms): 27 s on one H200.", "HSE06+D3(BJ) states of a free atom in the DFT code (1 atoms): 29 s on 8 vCPUs (AMD EPYC).", "HSE06+D3(BJ) single point of a clean slab, for its band edges, in the DFT code (96 atoms): 9 s on one H100."]}